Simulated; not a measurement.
{"formula": "La2PtIn3", "space_group": "P6_3/mmc", "property": "orbital make-up of the electronic states", "method": {"name": "r²SCAN, with Löwdin's projections of the states", "program": "our DFT code", "known_error": "In our tests on 61 crystals, our DFT code and VASP agreed within 0.05 eV on a centre and 1 point on a share nine times in ten, but another choice of orbitals often changes a share by 10 to 60% of itself, and typically moves a centre by 0.1 eV, or by 0.3 for an early metal's d and 0.7 for a metal's p."}, "notes": ["Our DFT code projects the states on free atoms' orbitals, made orthogonal by Löwdin's method, and our own script averages over energy, so counts and shares are approximate.", "A shell's centre is the mean energy of the middle 80% of its filled states, over all its element's atoms, and its marks are the means around their 10% and 90% points. Its count includes its share of the bonds, so a formally empty shell has one too.", "Energies are from the Fermi level, and states are counted down to −12 eV, or −17 for La 5d, In 5s and In 5p. A shell may have gaps between its marks, so its centre is a mean and needn't be a level. Weight in a distant band can pull a mark far out, and the centre too.", "Densities of states are of both spins, and are converged to about 5%, except beside narrow peaks and in dips. Those at the Fermi level are averaged over about 0.1 eV, so beside a steep edge they take in its tail.", "The rest of the states lies in shells that aren't named, such as most elements' outer s, or in no orbital, as between the atoms. Most metals' empty p shells aren't projected on, so their neighbours' counts and shares take in part of that weight.", "The d shell of La is wide enough to take in part of the neighbours' states, so its weight in the filled states and at the Fermi level can be too high.", "The f shell of La is empty in the free atom, so its count is mixed in from other states, and its weight in the filled states and at the Fermi level depends much on the projection.", "These states are calculated without spin–orbit coupling, which would split In 5p and Pt 5d."], "structure": {"cell": {"a": 6.156, "c": 9.024}, "sites": [["La", "4f", "1/3", "2/3", 0.0712], ["Pt", "2a", 0, 0, 0], ["In", "6h", 0.8358, 0.6716, 0.25]], "relaxed_in": "r²SCAN", "starting_structure": "a guess, made by putting other elements into a known structure and scaling its cell"}, "values": {"filled_shells": {"La 5d": {"electrons_per_atom": 2.2, "centre_eV": -1.95, "lower_mark_eV": -5.8, "upper_mark_eV": -0.3}, "La 4f": {"electrons_per_atom": 0.2, "centre_eV": -1.28, "lower_mark_eV": -3.9, "upper_mark_eV": -0.2}, "Pt 5d": {"electrons_per_atom": 9.0, "centre_eV": -3.08, "lower_mark_eV": -4.2, "upper_mark_eV": -1.9}, "In 5s": {"electrons_per_atom": 1.1, "centre_eV": -5.82, "lower_mark_eV": -8.2, "upper_mark_eV": -2.2}, "In 5p": {"electrons_per_atom": 2.1, "centre_eV": -2.74, "lower_mark_eV": -6.7, "upper_mark_eV": -0.6}}, "states_at_the_fermi_level_per_eV_per_atom": 0.48, "mean_states_per_eV_per_atom_in_ranges_from_the_fermi_level": {"−1.5 to 0 eV": 0.62, "−0.3 to 0 eV": 0.54, "0 to 0.3 eV": 0.54, "0 to 1.5 eV": 0.72}, "shares_at_the_fermi_level_percent": {"La 5d": 54, "In 5p": 22, "Pt 5d": 9, "La 4f": 5, "In 5s": 4, "the rest": 6}, "states_at_the_fermi_level_per_eV_per_atom_of_its_element": {"La 5d": 0.77, "La 4f": 0.076, "Pt 5d": 0.27, "In 5s": 0.038, "In 5p": 0.21}}, "ground_state": {"method": "r²SCAN", "program": "our DFT code", "energy_above_hull_meV_per_atom": 131, "magnetic_order": "none"}, "notes_on_the_results": {"notes": ["Within 1.5 eV of the Fermi level the density of states, per eV and atom and averaged over about 0.1 eV, is highest (1.73) at the upper end of that range. Within 1.5 eV of the Fermi level it is lowest (0.48) at the Fermi level."]}, "run_times": {"this_property": ["Our DFT code, r²SCAN single point with density of states (12 atoms, 196 k-points, 1,352-point k-mesh for the density of states): 25 s on 16 vCPUs (AMD EPYC)."]}}